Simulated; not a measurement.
{"series": "A film of a wurtzite-type crystal (0001), 8 cation planes thick, at the polar bulk's lattice, between Al(111) electrodes, polarised upwards, with one N vacancy in the layer of cation plane 7", "what_changes": "the film", "about": "These values are gathered from the members' own records, and the series may have further members that aren't given here. A pair of members is compared in the methods that have both. The methods disagree on it if two put it in opposite orders, each by more than any stated margin, and it's otherwise too close to tell if one is within that margin. Signs are counted likewise. A percentage is null where the mean size is within the margin. Agreement between methods doesn't show that they're right.", "quantities": [{"quantity": "the energy to make the defect, in eV, against half of N₂", "methods_and_checks": ["Each is a shorted, periodic stack at 0 K, relaxed in r²SCAN+rVV10 in VASP from one domain, with interfaces that the learned potential PET-MAD proposed. The other methods are single points on that structure. The electrodes are strained onto the film, by amounts and in cells that can differ between members. An alloy is one ordered arrangement. A stack with an electrode of pure Fe, Co or Ni has collinear spin, and any other has no spin, even if it's magnetic. A defect can trade electrons with the electrodes, and a charged one is then a sheet of charge, which can cost more than a dilute one would. These energies have no measured values to be checked against. Faces of nearly the same energy can have very different barriers, and the search can miss a lower one. Between HfO₂, Hf₀.₅Zr₀.₅O₂ and ZrO₂ on one electrode, beyond the usual shift between those films, 30% of the barriers differed by over 0.25 eV (14% of their mean), and the worst by 2.5 eV, which can reverse the change on switching. So such a difference may come from the face that was found, and not from the film or electrode."], "members": [{"member": "AlN", "note": "There is one in 58 Å², and the emptied site is 14.3 Å above the bottom cation plane. Its cell has 58 Å², with an electrode strained by up to 3%. It has doubts on a distorted electrode.", "r²SCAN+rVV10": 5.61, "PBEsol": 4.91, "LDA": 5.41, "RPBE": 4.39}, {"member": "Al₀.₆₇Sc₀.₃₃N", "note": "There is one in 55 Å², and the emptied site is 14.5 Å above the bottom cation plane. Its cell has 55 Å², with an electrode strained by up to 1%. It has doubts on a distorted electrode.", "r²SCAN+rVV10": 4.71, "PBEsol": 4.2, "LDA": 4.66, "RPBE": 3.67}], "agreement": {"margin": 0.05, "all methods": {"on_each_member's_sign": {"agree": 2, "disagree": 0}, "on_each_pair's_order": {"agree": 1, "disagree": 0}}, "PBEsol against r²SCAN+rVV10": {"on_each_member's_sign": {"agree": 2, "disagree": 0}, "on_each_pair's_order": {"agree": 1, "disagree": 0}, "mean_difference": -0.605, "mean_absolute_difference_as_percent_of_the_mean_size": 11.7, "mean_absolute_difference_in_changes_between_members_as_percent_of_their_mean_size": 21.1}, "LDA against r²SCAN+rVV10": {"on_each_member's_sign": {"agree": 2, "disagree": 0}, "on_each_pair's_order": {"agree": 1, "disagree": 0}, "mean_difference": -0.125, "mean_absolute_difference_as_percent_of_the_mean_size": 2.4, "mean_absolute_difference_in_changes_between_members_as_percent_of_their_mean_size": 16.7}, "RPBE against r²SCAN+rVV10": {"on_each_member's_sign": {"agree": 2, "disagree": 0}, "on_each_pair's_order": {"agree": 1, "disagree": 0}, "mean_difference": -1.13, "mean_absolute_difference_as_percent_of_the_mean_size": 21.9, "mean_absolute_difference_in_changes_between_members_as_percent_of_their_mean_size": 20.0}}}]}